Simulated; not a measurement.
{"formula": "Y2NiSn4", "space_group": "Amm2", "property": "orbital make-up of the electronic states", "method": {"name": "r²SCAN, with Löwdin's projections of the states", "program": "our DFT code", "known_error": "In our tests on 61 crystals, our DFT code and VASP agreed within 0.05 eV on a centre and 1 point on a share nine times in ten, but another choice of orbitals often changes a share by 10 to 60% of itself, and typically moves a centre by 0.1 eV, or by 0.3 for an early metal's d and 0.7 for a metal's p."}, "notes": ["Our DFT code projects the states on free atoms' orbitals, made orthogonal by Löwdin's method, and our own script averages over energy, so counts and shares are approximate.", "A shell's centre is the mean energy of the middle 80% of its filled states, over all its element's atoms, and its marks are the means around their 10% and 90% points. Its count includes its share of the bonds, so a formally empty shell has one too.", "Energies are from the Fermi level, and states are counted down to −12 eV, or −17 for Y 4d, Sn 5s and Sn 5p. A shell may have gaps between its marks, so its centre is a mean and needn't be a level. Weight in a distant band can pull a mark far out, and the centre too.", "Densities of states are of both spins, and are converged to about 5%, except beside narrow peaks and in dips. Those at the Fermi level are averaged over about 0.1 eV, so beside a steep edge they take in its tail.", "The rest of the states lies in shells that aren't named, such as most elements' outer s, or in no orbital, as between the atoms. Most metals' empty p shells aren't projected on, so their neighbours' counts and shares take in part of that weight.", "The d shell of Y is wide enough to take in part of the neighbours' states, so its weight in the filled states and at the Fermi level can be too high.", "These states are calculated without spin–orbit coupling, which would split Sn 5p."], "caution": "The crystal's structure or ground state is in some doubt; see the notes after the results.", "structure": {"cell": {"a": 4.396, "b": 4.385, "c": 17.354}, "sites": [["Y", "2a", 0, 0, 0], ["Y", "2b", 0.5, 0, 0.2107], ["Ni", "2a", 0, 0, 0.7928], ["Sn", "2a", 0, 0, 0.3641], ["Sn", "2a", 0, 0, 0.6517], ["Sn", "2b", 0.5, 0, 0.5429], ["Sn", "2b", 0.5, 0, 0.8631]], "relaxed_in": "r²SCAN", "starting_structure": "a guess, made by putting other elements into another crystal's structure, and relaxing or resizing it with learned potentials"}, "values": {"filled_shells": {"Y 4d": {"electrons_per_atom": 2.2, "centre_eV": -2.27, "lower_mark_eV": -7.1, "upper_mark_eV": -0.4}, "Ni 3d": {"electrons_per_atom": 9.0, "centre_eV": -2.16, "lower_mark_eV": -3.4, "upper_mark_eV": -1.0}, "Sn 5s": {"electrons_per_atom": 1.4, "centre_eV": -7.67, "lower_mark_eV": -9.9, "upper_mark_eV": -3.3}, "Sn 5p": {"electrons_per_atom": 2.8, "centre_eV": -3.0, "lower_mark_eV": -7.0, "upper_mark_eV": -0.8}}, "states_at_the_fermi_level_per_eV_per_atom": 0.37, "mean_states_per_eV_per_atom_in_ranges_from_the_fermi_level": {"−1.5 to 0 eV": 0.63, "−0.3 to 0 eV": 0.4, "0 to 0.3 eV": 0.4, "0 to 1.5 eV": 0.36}, "shares_at_the_fermi_level_percent": {"Y 4d": 38, "Sn 5p": 36, "Ni 3d": 16, "Sn 5s": 6, "the rest": 4}, "states_at_the_fermi_level_per_eV_per_atom_of_its_element": {"Y 4d": 0.5, "Ni 3d": 0.41, "Sn 5s": 0.041, "Sn 5p": 0.23}}, "ground_state": {"method": "r²SCAN", "program": "our DFT code", "energy_above_hull_meV_per_atom": 27, "magnetic_order": "none"}, "notes_on_the_results": {"notes": ["Within 1.5 eV of the Fermi level the density of states, per eV and atom and averaged over about 0.1 eV, is highest (0.93) at −1.15 eV. Within 1.5 eV of the Fermi level it is lowest (0.24) at +0.85 eV.", "The remaining notes are on the crystal's structure and ground state.", "Another structure of this formula, one built by analogy in space group Pnma, lies 17 meV per atom below the crystal."]}, "run_times": {"this_property": ["Our DFT code, r²SCAN single point with density of states (7 atoms, 8×8×8 k-mesh, 3,840-point k-mesh for the density of states): 56 s on 16 vCPUs (AMD EPYC)."]}}